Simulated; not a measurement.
{"series": "Ge at the Σ3 (112)[1-10] symmetric tilt boundary of bcc metals", "what_changes": "the host", "about": "These values are gathered from the members' own records, and the series may have further members that aren't given here. A pair of members is compared in the methods that have both. The methods disagree on it if two put it in opposite orders, each by more than any stated margin, and it's otherwise too close to tell if one is within that margin. Signs are counted likewise. A percentage is null where the mean size is within the margin. Agreement between methods doesn't show that they're right.", "quantities": [{"quantity": "segregation energy, in eV: the guest's lowest form at the boundary less its lowest in the bulk, so negative where it's bound", "methods_and_checks": ["r²SCAN relaxations, from a learned potential's search, with the other methods as single points on those structures, scaled to their own lattices. They're at 0 K, with one guest in a small periodic cell. In our tests on 14 cases in metals, twice the area moved the lowest segregation energy by 0.04 eV on average (6% of the mean size, and at most 0.20 eV), and the change in the work of separation by 0.05 eV on average (5% of the mean size, and at most 0.39 eV). Harder searches on other potentials found a form over 0.05 eV lower, in the bulk or at the boundary, in none of 40 random cases, and on the faces in 1 of 40. This sort missed its lab check, of segregation energies in metals. Differences between guests' enthalpies in one metal were off by 0.43 eV, or 139% of their measured size. The median of three of our higher-energy boundaries stood for a polycrystal. Ours is the lowest site's energy at 0 K, while a measurement is made hot, and averages over many sites."], "members": [{"member": "Mo", "r²SCAN": -0.26, "PBEsol": -0.22, "RPBE": -0.24}, {"member": "W", "r²SCAN": -0.51, "PBEsol": -0.42, "RPBE": -0.44}], "agreement": {"margin": 0.05, "all methods": {"on_each_member's_sign": {"agree": 2, "disagree": 0}, "on_each_pair's_order": {"agree": 1, "disagree": 0}}, "PBEsol against r²SCAN": {"on_each_member's_sign": {"agree": 2, "disagree": 0}, "on_each_pair's_order": {"agree": 1, "disagree": 0}, "mean_difference": 0.065, "mean_absolute_difference_as_percent_of_the_mean_size": 16.9, "mean_absolute_difference_in_changes_between_members_as_percent_of_their_mean_size": 20.0}, "RPBE against r²SCAN": {"on_each_member's_sign": {"agree": 2, "disagree": 0}, "on_each_pair's_order": {"agree": 1, "disagree": 0}, "mean_difference": 0.045, "mean_absolute_difference_as_percent_of_the_mean_size": 11.7, "mean_absolute_difference_in_changes_between_members_as_percent_of_their_mean_size": 20.0}}}, {"quantity": "change in the ideal work of separation, in eV for each guest, when the boundary is parted into two free faces, with the guest in its lowest form on or just under either face", "methods_and_checks": ["r²SCAN relaxations, from a learned potential's search, with the other methods as single points on those structures, scaled to their own lattices. They're at 0 K, with one guest in a small periodic cell. In our tests on 14 cases in metals, twice the area moved the lowest segregation energy by 0.04 eV on average (6% of the mean size, and at most 0.20 eV), and the change in the work of separation by 0.05 eV on average (5% of the mean size, and at most 0.39 eV). Harder searches on other potentials found a form over 0.05 eV lower, in the bulk or at the boundary, in none of 40 random cases, and on the faces in 1 of 40. This sort passed its lab check, of the sign of a guest's effect on cohesion in metals. Most of those measurements are loose, and the size of the change is unchecked."], "members": [{"member": "Mo", "r²SCAN": -1.69, "PBEsol": -1.61, "RPBE": -1.59}, {"member": "W", "r²SCAN": -2.35, "PBEsol": -2.22, "RPBE": -2.22}], "agreement": {"margin": 0.05, "all methods": {"on_each_member's_sign": {"agree": 2, "disagree": 0}, "on_each_pair's_order": {"agree": 1, "disagree": 0}}, "PBEsol against r²SCAN": {"on_each_member's_sign": {"agree": 2, "disagree": 0}, "on_each_pair's_order": {"agree": 1, "disagree": 0}, "mean_difference": 0.105, "mean_absolute_difference_as_percent_of_the_mean_size": 5.2, "mean_absolute_difference_in_changes_between_members_as_percent_of_their_mean_size": 7.6}, "RPBE against r²SCAN": {"on_each_member's_sign": {"agree": 2, "disagree": 0}, "on_each_pair's_order": {"agree": 1, "disagree": 0}, "mean_difference": 0.115, "mean_absolute_difference_as_percent_of_the_mean_size": 5.7, "mean_absolute_difference_in_changes_between_members_as_percent_of_their_mean_size": 4.5}}}]}